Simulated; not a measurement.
{"series": "Adsorption of SiH3(NiPr2) on layered materials", "what_changes": "the material", "about": "These values are gathered from the members' own records, and the series may have further members that aren't given here. A pair of members is compared in the methods that have both. The methods disagree on it if two put it in opposite orders, each by more than any stated margin, and it's otherwise too close to tell if one is within that margin. Signs are counted likewise. A percentage is null where the mean size is within the margin. Agreement between methods doesn't show that they're right.", "quantities": [{"quantity": "adsorption energy, in eV", "methods_and_checks": ["Plane-wave PAW DFT, with one adsorbate in a periodic slab's cell. A learned potential proposed the poses, r²SCAN+rVV10 relaxed the best, and the other functionals took its lowest structure, which they relaxed again on metals and left as it was elsewhere, so another form may be lower in them. Each value is for the lowest structure found in which the adsorbate stays whole, counted from the clean slab and the free adsorbate, and is negative for binding. A member that reacted in every start, or in effect in its lowest structure, is missing. Reactions weren't searched for and no barrier was calculated, so a member with no remark on a lower product may be only metastable too. Members can also differ in their cell, as each one's coverage shows, and unlike surfaces in their slab's thickness and in how fully they're ended."], "members": [{"member": "a free sheet of graphene", "note": "0.8 per nm²; no bond to the surface; its class is unchecked against measurements", "r²SCAN+rVV10": -0.54, "rev-vdW-DF2": -0.52, "RPBE-D3": -0.54}, {"member": "a free monolayer of h-BN", "note": "0.7 per nm²; no bond to the surface; its class is unchecked against measurements", "r²SCAN+rVV10": -0.52, "rev-vdW-DF2": -0.49, "RPBE-D3": -0.51, "HSE06-D3": -0.54, "ωB97M-V": -0.62}, {"member": "a free monolayer of MoS₂", "note": "0.7 per nm²; no bond to the surface; its class is unchecked against measurements", "r²SCAN+rVV10": -0.53, "rev-vdW-DF2": -0.52, "RPBE-D3": -0.59, "HSE06-D3": -0.74, "ωB97M-V": -0.66}, {"member": "a free monolayer of WS₂", "note": "0.7 per nm²; no bond to the surface; its class is unchecked against measurements", "r²SCAN+rVV10": -0.53, "rev-vdW-DF2": -0.51, "RPBE-D3": -0.61, "HSE06-D3": -0.77, "ωB97M-V": -0.66}, {"member": "a free monolayer of WSe₂", "note": "0.7 per nm²; no bond to the surface; its class is unchecked against measurements", "r²SCAN+rVV10": -0.53, "rev-vdW-DF2": -0.49, "RPBE-D3": -0.63, "HSE06-D3": -0.79, "ωB97M-V": -0.66}], "agreement": {"margin": 0.05, "all methods": {"on_each_member's_sign": {"agree": 5, "disagree": 0}, "on_each_pair's_order": {"agree": 0, "disagree": 0, "too_close_to_tell": 10}}, "rev-vdW-DF2 against r²SCAN+rVV10": {"on_each_member's_sign": {"agree": 5, "disagree": 0}, "on_each_pair's_order": {"agree": 0, "disagree": 0, "too_close_to_tell": 10}, "mean_difference": 0.024, "mean_absolute_difference_as_percent_of_the_mean_size": 4.5, "mean_absolute_difference_in_changes_between_members_as_percent_of_their_mean_size": null}, "RPBE-D3 against r²SCAN+rVV10": {"on_each_member's_sign": {"agree": 5, "disagree": 0}, "on_each_pair's_order": {"agree": 0, "disagree": 0, "too_close_to_tell": 10}, "mean_difference": -0.046, "mean_absolute_difference_as_percent_of_the_mean_size": 9.4, "mean_absolute_difference_in_changes_between_members_as_percent_of_their_mean_size": null}, "HSE06-D3 against r²SCAN+rVV10": {"on_each_member's_sign": {"agree": 4, "disagree": 0}, "on_each_pair's_order": {"agree": 0, "disagree": 0, "too_close_to_tell": 6}, "mean_difference": -0.182, "mean_absolute_difference_as_percent_of_the_mean_size": 34.6, "mean_absolute_difference_in_changes_between_members_as_percent_of_their_mean_size": null}, "ωB97M-V against r²SCAN+rVV10": {"on_each_member's_sign": {"agree": 4, "disagree": 0}, "on_each_pair's_order": {"agree": 0, "disagree": 0, "too_close_to_tell": 6}, "mean_difference": -0.122, "mean_absolute_difference_as_percent_of_the_mean_size": 23.2, "mean_absolute_difference_in_changes_between_members_as_percent_of_their_mean_size": null}}}]}